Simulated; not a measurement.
{"formula": "Ra2ZrSnO6", "space_group": "Fm-3m", "property": "band gap", "method": {"name": "HSE06, without phonons or spin–orbit coupling, but for the values that name the coupling", "program": "dft", "known_error": "In our tests on crystals other than halides to which it gave 4 to 6 eV, HSE06 missed 14 measured band gaps by 0.4 eV on average, nearly always too narrow, and 28 edges of absorption by as much, either way."}, "notes": ["The change that spin–orbit coupling makes to the gap is from HSE06 made self-consistent with it.", "The remaining notes are on the crystal's structure and ground state.", "Nearly all the compounds of Ra from which the hull is built are copies of like elements' compounds, so a missing competing phase is likelier than usual."], "values": {"band_gap_eV": 5.5, "gap_type": "indirect, but nearly direct", "valence_top_at": "Γ", "conduction_bottom_at": "X", "least_direct_gap_eV": 5.52, "least_direct_gap_at": "X", "band_gap_with_spin_orbit_eV": 5.49, "least_direct_gap_with_spin_orbit_eV": 5.52}, "structure": {"cell": {"a": 8.42}, "sites": [["Ra", "8c", 0.25, 0.25, 0.25], ["Zr", "4a", 0, 0, 0], ["Sn", "4b", 0.5, 0.5, 0.5], ["O", "24e", 0.2512, 0, 0]], "relaxed_in": "r²SCAN", "starting_structure": "a guess, made by putting other elements into another crystal's structure, with its cell estimated from like compounds, by learned potentials and a fit to DFT's volumes"}, "ground_state": {"method": "r²SCAN", "program": "dft", "energy_above_hull_meV_per_atom": 0, "band_gap_eV": 4.43, "band_gap_with_spin_orbit_eV": 4.43, "magnetic_order": "none"}, "run_times": {"this_property": ["HSE06 single point (10 atoms, 4×4×4 k-mesh): 11 s on 16 vCPUs (Intel Xeon).", "HSE06 single point with band energies (10 atoms, 3×3×3 k-mesh, bands at 1 k-point): 7 s on 16 vCPUs (Intel Xeon).", "HSE06+SOC single point with band energies (10 atoms, 3×3×3 k-mesh, bands at 1 k-point): 81 s on 32 vCPUs (AMD EPYC).", "Together these used 48 vCPU-minutes."]}}